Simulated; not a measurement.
{"material": "amorphous Si₆₁C₃₉ at 1.859 g/cm³", "nominal_atomic_percent": {"C": 39.0, "Si": 61.0}, "how_its_cells_were_made": "Learned potentials, and not DFT, cooled six melts of 100 to 160 atoms. What became of them is those potentials' outcome in so small a cell, and needn't hold for a real film.", "remarks": ["Some of these results are doubtful; see the notes after them."], "no_result": "Its thermal conductivity was to be calculated by the theory of Allen and Feldman, in r²SCAN+rVV10 by the DFT code. Our mean needs 3 amorphous cells with a value, and it had 0.", "notes_on_the_results": {"remarks": ["3 of the 6 melts ended with crystallites or stacked layers, and are left out.", "At this density 3 of the 6 melts ended with a large hole, or with no network that runs through the cell in all three directions, and are left out."]}}